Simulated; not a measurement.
{"subject": "Diffusion of Cl along the Σ3 (112)[1-10] symmetric tilt boundary of Rh (fcc)", "series": ["Solutes and the host's own atoms diffusing along the Σ3 (112)[1-10] symmetric tilt boundary of Rh (fcc), in which the moving element changes", "Diffusion of Cl along grain boundaries of Rh (fcc), in which the boundary changes", "Diffusion of Cl along the Σ3 (112)[1-10] symmetric tilt boundary of metals, in which the host changes"], "method": "Plane-wave PAW r²SCAN, at a cutoff of 450 eV, with no spin–orbit coupling, zero-point energy, tunnelling or entropy. The periodic cell has 128 sites and one defect, 8.5 Å from its images. Its size is fixed, as are the atoms at its second boundary, 12.6 Å away. The perfect crystal's cell has 108 sites, and meshes that are about as dense. A learned potential proposed the defect's forms and the hops between them, some of several atoms at once, within about 4.5 Å of the boundary. An optimiser of ours then relaxed on r²SCAN's forces the forms that might be lowest, and the forms and saddles of the lowest routes, aiming at 0.03 eV/Å, on 5 k-points and with a Gaussian smearing of 0.25 eV. Those runs had no spin. It passed by those of the host's hops that the potential, corrected by the case's DFT results, put about 0.3 eV or more under their route's top. Hops in which atoms pass from site to site in a ring round the cell were left out. Each relaxed hop was traced from end to end, in steps that move no atom by more than about 1 Å, so a short one may have no points but its ends and its top. No frequencies were calculated. Each energy is a single point on 33 k-points, with a search for lower electronic states, extrapolated from a smearing of 0.15 eV. There the program solves a few k-points and interpolates to the rest, and the search's trials take a coarser mesh. The other methods are such single points on r²SCAN's deciding structures, on 33 k-points, scaled to their own volume of Rh: PBEsol (390 eV, lengths × 0.9943) and RPBE (390 eV, lengths × 1.0142). Lengths, charges and moments are r²SCAN's. A route is a chain of hops that carries Cl on without end, at least partly along the named direction, and its migration barrier is its highest point over that defect's lowest form. A guest and its vacancy or extra atom travel together, within about half the cell's width, so routes on which they part are left out. Each activation energy counts from the lowest state in its own cell, so where the boundary binds the mover it can have a higher one than the crystal and still carry more. An activation energy adds the cost of forming that defect from the lowest state of Cl in the same cell, with the host's atoms taken from or given to the perfect crystal.", "known_errors": "In random cases without a gap, a second search, twice as hard and on another potential, changed the easiest direction's value by 0.03 eV on average (2% of the mean value), and by over 0.1 eV in 4 of 32, and the other direction's by 0.02 eV on average (1% of the mean value), and by over 0.1 eV in 3 of 32. In tests, mostly of metals' grain boundaries, a new search in a cell of about twice the area changed the easiest direction's value by 0.15 eV on average (8% of the mean value), and by over 0.1 eV in 7 of 12, and the other direction's by 0.13 eV on average (6% of the mean value), and by over 0.1 eV in 3 of 11. One ordered boundary or interface at 0 K isn't a real one, which is more disordered and has many routes.", "lab_check": "This sort missed its lab check, of activation energies in metals. Differences between guests in one metal were off by 0.41 eV, or 148% of their measured size. Differences between metals' self-diffusion were off by 0.50 eV, or 54% of their measured size. Most guests' measurements are of the triple product, which includes segregation, and were compared with the route's top over the guest in the perfect crystal. The median of three of our higher-energy boundaries stood for a polycrystal. Each was taken in its easiest direction, though a real polycrystal needs the harder ones too.", "clean_boundary": {"method": "r²SCAN", "crystal": "fcc", "sigma": 3, "disorientation_deg": 60.0, "energy_J_m2": 0.969, "excess_volume_A": 0.21, "work_of_separation_J_m2": 4.25, "roomiest_hole_radius_A": 2.03, "roomiest_hole_radius_in_the_bulk_A": 1.9, "repeat_in_coincidence_cells": 1, "found_by": "A search of 2,551 trials on interatomic potentials, ranked by the learned PET-MAD, varied the grains' slide, the boundary's number of atoms and its repeat, at the crystal's composition. r²SCAN relaxed the lowest candidates, and this is the lowest of those that ended soundly, or the simplest that ties with it."}, "doubts": ["Some of these results are doubtful; see the notes after them."], "in_the_perfect_crystal": [{"defect": "Cl on a site", "searched": {"PET-MAD": {"starts": 5, "forms": 1}, "r²SCAN": {"forms": 1}}, "forms": [{"form": "A", "Cl": {"neighbours_A": {"Rh": [2.41, 2.41, 2.41, 2.41]}, "next_atom_beyond_those_A": 2.79, "Voronoi_volume_A3": 14.2, "from_the_nearest_Rh_site_A": 0.52, "Bader_charge_e": -0.4}, "over_the_lowest_form_eV": {"r²SCAN": 0.0}}], "lowest_form_over_the_lowest_state_of_Cl_here_eV": {"r²SCAN": 0.0, "PBEsol": 0.0, "RPBE": 0.0}}, {"defect": "Cl in place of Rh, with one Rh vacancy", "searched": {"PET-MAD": {"starts": 20, "forms": 5, "paths": 13}, "r²SCAN": {"forms": 2, "paths": 1, "further_tops_looked_at": 1}}, "forms": [{"form": "A", "Cl": {"neighbours_A": {"Rh": [2.36, 2.36, 2.36, 2.36]}, "next_atom_beyond_those_A": 3.04, "Voronoi_volume_A3": 17.0, "from_the_nearest_Rh_site_A": 1.34, "Bader_charge_e": -0.42}, "emptiest_Rh_site_before_it_was_emptied": {"neighbours_A": {"Rh": [2.69, 2.69, 2.69, 2.69, 2.69, 2.69, 2.69, 2.69, 2.69, 2.69, 2.69, 2.69]}, "next_atom_beyond_those_A": 3.8, "Voronoi_volume_A3": 13.7}, "nearest_atom_to_that_site_now_A": 1.35, "Cl_to_that_A": 1.35, "over_the_lowest_form_eV": {"r²SCAN": 0.0}}, {"form": "B", "Cl": {"neighbours_A": {"Rh": [2.41, 2.41, 2.42, 2.42]}, "next_atom_beyond_those_A": 2.76, "Voronoi_volume_A3": 14.3, "from_the_nearest_Rh_site_A": 0.54, "Bader_charge_e": -0.41}, "emptiest_Rh_site_before_it_was_emptied": {"neighbours_A": {"Rh": [2.69, 2.69, 2.69, 2.69, 2.69, 2.69, 2.69, 2.69, 2.69, 2.69, 2.69, 2.69]}, "next_atom_beyond_those_A": 3.8, "Voronoi_volume_A3": 13.7}, "nearest_atom_to_that_site_now_A": 2.59, "Cl_to_that_A": 4.21, "over_the_lowest_form_eV": {"r²SCAN": 1.24}}], "lowest_form_over_the_lowest_state_of_Cl_here_eV": {"r²SCAN": 0.44, "PBEsol": 0.79, "RPBE": 0.46}, "main_hops": [{"hop": 1, "between_forms": ["A", "B"], "atoms_that_move_A": [["Rh", 2.57], ["Cl", 1.02]], "Cl_at_the_top": {"neighbours_A": {"Rh": [2.35, 2.37, 2.38, 2.38, 2.45]}, "next_atom_beyond_those_A": 2.99, "Voronoi_volume_A3": 15.2, "Bader_charge_e": -0.4}, "top_over_its_two_ends_eV": {"r²SCAN": [2.29, 1.04]}, "top_over_the_lowest_form_eV": {"r²SCAN": 2.29}}], "lowest_route_in_any_direction": {"hops_in_a_repeat": 4, "repeat_A": 2.69, "highest_hop": 1, "migration_barrier_eV": {"r²SCAN": 2.29, "PBEsol": 2.39, "RPBE": 2.13}}}, {"defect": "Cl as an interstitial, or on a site beside an interstitial Rh atom", "searched": {"PET-MAD": {"starts": 44, "forms": 3, "paths": 24}, "r²SCAN": {"forms": 2, "paths": 1}}, "forms": [{"form": "A", "Cl": {"neighbours_A": {"Rh": [2.15, 2.15, 2.15, 2.15, 2.15, 2.15]}, "next_atom_beyond_those_A": 3.34, "Voronoi_volume_A3": 9.9, "from_the_nearest_Rh_site_A": 1.9, "Bader_charge_e": -0.42}, "over_the_lowest_form_eV": {"r²SCAN": 0.0}}, {"form": "B", "Cl": {"neighbours_A": {"Rh": [2.06, 2.06, 2.06, 2.06]}, "next_atom_beyond_those_A": 3.18, "Voronoi_volume_A3": 11.9, "from_the_nearest_Rh_site_A": 1.65, "Bader_charge_e": -0.31}, "over_the_lowest_form_eV": {"r²SCAN": 0.41}}], "lowest_form_over_the_lowest_state_of_Cl_here_eV": {"r²SCAN": 2.51, "PBEsol": 2.51, "RPBE": 2.36}, "main_hops": [{"hop": 1, "between_forms": ["B", "A"], "atoms_that_move_A": [["Cl", 1.65]], "Cl_at_the_top": {"neighbours_A": {"Rh": [2.04, 2.04, 2.04, 2.41, 2.61, 2.61, 2.62]}, "next_atom_beyond_those_A": 3.12, "Voronoi_volume_A3": 11.1, "Bader_charge_e": -0.4}, "top_over_its_two_ends_eV": {"r²SCAN": [0.95, 1.36]}, "top_over_the_lowest_form_eV": {"r²SCAN": 1.36}}], "lowest_route_in_any_direction": {"hops_in_a_repeat": 2, "repeat_A": 2.69, "highest_hop": 1, "migration_barrier_eV": {"r²SCAN": 1.36, "PBEsol": 1.51, "RPBE": 1.23}}}], "at_the_boundary": [{"defect": "Cl on a site", "searched": {"PET-MAD": {"starts": 22, "forms": 6}, "r²SCAN": {"forms": 2}}, "forms": [{"form": "A", "Cl": {"height_A": 1.39, "neighbours_A": {"Rh": [2.34, 2.36, 2.5, 2.67, 2.8, 2.87]}, "next_atom_beyond_those_A": 2.99, "Voronoi_volume_A3": 15.7, "from_the_nearest_Rh_site_A": 0.65, "Bader_charge_e": -0.39}, "over_the_lowest_form_eV": {"r²SCAN": 0.0}}, {"form": "B", "Cl": {"height_A": 0.45, "neighbours_A": {"Rh": [2.35, 2.36, 2.36]}, "next_atom_beyond_those_A": 2.81, "Voronoi_volume_A3": 15.4, "from_the_nearest_Rh_site_A": 0.53, "Bader_charge_e": -0.41}, "over_the_lowest_form_eV": {"r²SCAN": 0.08}}], "lowest_form_over_the_lowest_state_of_Cl_here_eV": {"r²SCAN": 0.0, "PBEsol": 0.0, "RPBE": 0.0}}, {"defect": "Cl in place of Rh, with one Rh vacancy", "searched": {"PET-MAD": {"starts": 148, "forms": 105, "paths": 377}, "r²SCAN": {"forms": 13, "paths": 11, "further_tops_looked_at": 9}}, "forms": [{"form": "A", "Cl": {"height_A": 0.21, "neighbours_A": {"Rh": [2.35, 2.37, 2.37]}, "next_atom_beyond_those_A": 2.97, "Voronoi_volume_A3": 18.1, "from_the_nearest_Rh_site_A": 0.98, "Bader_charge_e": -0.43}, "emptiest_Rh_site_before_it_was_emptied": {"height_A": 1.35, "neighbours_A": {"Rh": [2.59, 2.59, 2.64, 2.64, 2.64, 2.66, 2.66, 2.67, 2.67, 2.69, 2.69]}, "next_atom_beyond_those_A": 3.71, "Voronoi_volume_A3": 13.8}, "nearest_atom_to_that_site_now_A": 1.61, "Cl_to_that_A": 1.61, "over_the_lowest_form_eV": {"r²SCAN": 0.0}}, {"form": "B", "Cl": {"height_A": 1.64, "neighbours_A": {"Rh": [2.32, 2.4, 2.48, 2.54]}, "next_atom_beyond_those_A": 2.97, "Voronoi_volume_A3": 17.5, "from_the_nearest_Rh_site_A": 0.83, "Bader_charge_e": -0.42}, "emptiest_Rh_site_before_it_was_emptied": {"height_A": 1.35, "neighbours_A": {"Rh": [2.59, 2.59, 2.64, 2.64, 2.64, 2.66, 2.66, 2.67, 2.67, 2.69, 2.69]}, "next_atom_beyond_those_A": 3.71, "Voronoi_volume_A3": 13.8}, "nearest_atom_to_that_site_now_A": 1.86, "Cl_to_that_A": 1.86, "over_the_lowest_form_eV": {"r²SCAN": 0.13}}, {"form": "C", "Cl": {"height_A": 0.57, "neighbours_A": {"Rh": [2.28, 2.33, 2.33]}, "next_atom_beyond_those_A": 2.91, "Voronoi_volume_A3": 18.0, "from_the_nearest_Rh_site_A": 0.92, "Bader_charge_e": -0.42}, "emptiest_Rh_site_before_it_was_emptied": {"height_A": 0.53, "neighbours_A": {"Rh": [2.59, 2.59, 2.64, 2.64, 2.65, 2.65, 2.66, 2.69, 2.69, 2.72]}, "next_atom_beyond_those_A": 3.46, "Voronoi_volume_A3": 14.6}, "nearest_atom_to_that_site_now_A": 1.77, "Cl_to_that_A": 1.77, "over_the_lowest_form_eV": {"r²SCAN": 0.18}}, {"form": "D", "Cl": {"height_A": 0.43, "neighbours_A": {"Rh": [2.35, 2.36, 2.37]}, "next_atom_beyond_those_A": 2.78, "Voronoi_volume_A3": 15.4, "from_the_nearest_Rh_site_A": 0.54, "Bader_charge_e": -0.41}, "emptiest_Rh_site_before_it_was_emptied": {"height_A": 1.97, "neighbours_A": {"Rh": [2.66, 2.67, 2.67, 2.69, 2.69, 2.69, 2.69, 2.72, 2.72, 2.72, 2.77]}, "next_atom_beyond_those_A": 3.74, "Voronoi_volume_A3": 14.8}, "nearest_atom_to_that_site_now_A": 2.58, "Cl_to_that_A": 3.9, "over_the_lowest_form_eV": {"r²SCAN": 1.17}}], "lowest_form_over_the_lowest_state_of_Cl_here_eV": {"r²SCAN": 0.65, "PBEsol": 0.9, "RPBE": 0.59}, "main_hops": [{"hop": 1, "between_forms": ["A", "B"], "atoms_that_move_A": [["Rh", 2.87], ["Cl", 1.64]], "Cl_at_the_top": {"height_A": 1.21, "neighbours_A": {"Rh": [2.23, 2.34, 2.38]}, "next_atom_beyond_those_A": 2.69, "Voronoi_volume_A3": 16.4, "Bader_charge_e": -0.41}, "top_over_its_two_ends_eV": {"r²SCAN": [1.19, 1.05]}, "top_over_the_lowest_form_eV": {"r²SCAN": 1.19}}, {"hop": 2, "between_forms": ["B", "one that isn't listed"], "atoms_that_move_A": [["Rh", 2.48], ["Cl", 1.1]], "Cl_at_the_top": {"height_A": 1.21, "neighbours_A": {"Rh": [2.36, 2.49, 2.54, 2.6]}, "next_atom_beyond_those_A": 3.11, "Voronoi_volume_A3": 17.6, "Bader_charge_e": -0.43}, "top_over_the_lowest_form_eV": {"r²SCAN": 1.21}}, {"hop": 3, "between_forms": ["A", "C"], "atoms_that_move_A": [["Rh", 2.57], ["Cl", 0.95]], "Cl_at_the_top": {"height_A": 0.13, "neighbours_A": {"Rh": [2.25, 2.27, 2.34, 2.45]}, "next_atom_beyond_those_A": 2.7, "Voronoi_volume_A3": 14.4, "Bader_charge_e": -0.43}, "top_over_its_two_ends_eV": {"r²SCAN": [1.25, 1.08]}, "top_over_the_lowest_form_eV": {"r²SCAN": 1.25}}, {"hop": 4, "between_forms": ["one that isn't listed", "D"], "atoms_that_move_A": [["Cl", 3.28]], "Cl_at_the_top": {"height_A": 0.37, "neighbours_A": {"Rh": [2.21, 2.25, 2.25, 2.29]}, "next_atom_beyond_those_A": 2.84, "Voronoi_volume_A3": 16.8, "Bader_charge_e": -0.42}, "top_over_the_lowest_form_eV": {"r²SCAN": 1.48}}, {"hop": 5, "between_forms": ["one that isn't listed", "one that isn't listed"], "atoms_that_move_A": [["Cl", 2.49]], "Cl_at_the_top": {"height_A": 0.85, "neighbours_A": {"Rh": [2.19, 2.22, 2.28, 2.32]}, "next_atom_beyond_those_A": 2.94, "Voronoi_volume_A3": 17.2, "Bader_charge_e": -0.41}, "top_over_the_lowest_form_eV": {"r²SCAN": 1.51}}, {"hop": 6, "between_forms": ["C", "D"], "atoms_that_move_A": [["Rh", 2.79], ["Cl", 1.02]], "Cl_at_the_top": {"height_A": 0.45, "neighbours_A": {"Rh": [2.33, 2.34, 2.4]}, "next_atom_beyond_those_A": 2.75, "Voronoi_volume_A3": 15.7, "Bader_charge_e": -0.41}, "top_over_its_two_ends_eV": {"r²SCAN": [1.38, 0.39]}, "top_over_the_lowest_form_eV": {"r²SCAN": 1.56}}], "lowest_route_along_[1-10]": {"hops_in_a_repeat": 7, "repeat_A": {"[1-10]": 2.69, "[11-1]": 0.0}, "highest_hop": 3, "migration_barrier_eV": {"r²SCAN": 1.25, "PBEsol": 1.3, "RPBE": 1.17}}, "lowest_route_along_[11-1]": {"hops_in_a_repeat": 16, "repeat_A": {"[1-10]": 0.0, "[11-1]": 6.58}, "highest_hop": 6, "migration_barrier_eV": {"r²SCAN": 1.56, "PBEsol": 1.57, "RPBE": 1.42}}}, {"defect": "Cl as an interstitial, or on a site beside an interstitial Rh atom", "searched": {"PET-MAD": {"starts": 128, "forms": 32, "paths": 446}, "r²SCAN": {"forms": 6, "paths": 8, "further_tops_looked_at": 5}}, "forms": [{"form": "A", "Cl": {"height_A": 0.14, "neighbours_A": {"Rh": [2.18, 2.24, 2.24, 2.24, 2.27]}, "next_atom_beyond_those_A": 3.19, "Voronoi_volume_A3": 12.9, "from_the_nearest_Rh_site_A": 1.63, "Bader_charge_e": -0.4}, "over_the_lowest_form_eV": {"r²SCAN": 0.0}}, {"form": "B", "Cl": {"height_A": 0.46, "neighbours_A": {"Rh": [2.19, 2.24, 2.24, 2.35, 2.35, 2.43, 2.43]}, "next_atom_beyond_those_A": 2.8, "Voronoi_volume_A3": 11.0, "from_the_nearest_Rh_site_A": 1.94, "Bader_charge_e": -0.45}, "over_the_lowest_form_eV": {"r²SCAN": 0.31}}, {"form": "C", "Cl": {"height_A": 0.4, "neighbours_A": {"Rh": [2.33, 2.35, 2.39]}, "next_atom_beyond_those_A": 2.69, "Voronoi_volume_A3": 16.1, "from_the_nearest_Rh_site_A": 0.66, "Bader_charge_e": -0.41}, "Rh_atom_farthest_off_a_site": {"height_A": 0.31, "neighbours_A": {"Rh": [2.31, 2.42, 2.42, 2.42, 2.43, 2.57, 2.61, 2.61]}, "next_atom_beyond_those_A": 3.24, "Voronoi_volume_A3": 12.7, "from_the_nearest_Rh_site_A": 1.91}, "Cl_to_that_A": 4.15, "host_atoms_well_off_their_sites": 1, "over_the_lowest_form_eV": {"r²SCAN": 1.65}}], "lowest_form_over_the_lowest_state_of_Cl_here_eV": {"r²SCAN": 0.97, "PBEsol": 0.96, "RPBE": 0.95}, "main_hops": [{"hop": 1, "between_forms": ["A", "B"], "atoms_that_move_A": [["Cl", 1.38]], "Cl_at_the_top": {"height_A": 0.42, "neighbours_A": {"Rh": [2.15, 2.21, 2.22, 2.23]}, "next_atom_beyond_those_A": 2.57, "Voronoi_volume_A3": 12.2, "Bader_charge_e": -0.41}, "top_over_its_two_ends_eV": {"r²SCAN": [0.44, 0.13]}, "top_over_the_lowest_form_eV": {"r²SCAN": 0.44}}, {"hop": 2, "between_forms": ["C", "one that isn't listed"], "atoms_that_move_A": [["Rh", 2.11], ["Rh", 1.95]], "Rh_at_the_top": {"height_A": 0.58, "neighbours_A": {"Rh": [2.28, 2.36, 2.43, 2.52, 2.53, 2.57, 2.72, 2.86, 2.86]}, "next_atom_beyond_those_A": 3.08, "Voronoi_volume_A3": 13.2, "Bader_charge_e": -0.01}, "top_over_the_lowest_form_eV": {"r²SCAN": 2.09}}, {"hop": 3, "between_forms": ["C", "A"], "atoms_that_move_A": [["Rh", 2.63], ["Rh", 2.21], ["Rh", 2.19], ["Cl", 2.19], ["Rh", 0.93]], "Cl_at_the_top": {"height_A": 0.23, "neighbours_A": {"Rh": [2.35, 2.38, 2.42, 2.53, 2.55, 2.78, 2.83]}, "next_atom_beyond_those_A": 3.08, "Voronoi_volume_A3": 14.7, "Bader_charge_e": -0.42}, "top_over_its_two_ends_eV": {"r²SCAN": [0.57, 2.22]}, "top_over_the_lowest_form_eV": {"r²SCAN": 2.22}}], "lowest_route_along_[1-10]": {"hops_in_a_repeat": 2, "repeat_A": {"[1-10]": 2.69, "[11-1]": 0.0}, "highest_hop": 1, "migration_barrier_eV": {"r²SCAN": 0.44, "PBEsol": 0.37, "RPBE": 0.39}}, "lowest_route_along_[11-1]": {"hops_in_a_repeat": 6, "repeat_A": {"[1-10]": 0.0, "[11-1]": 6.58}, "highest_hop": 3, "migration_barrier_eV": {"r²SCAN": 2.22, "PBEsol": 2.39, "RPBE": 1.95}}}], "result": {"in the perfect crystal": {"carried_in_r²SCAN_by": "Cl in place of Rh, with one Rh vacancy", "activation_energy_eV": {"r²SCAN": 2.73, "PBEsol": 3.18, "RPBE": 2.6}}, "along [1-10]": {"carried_in_r²SCAN_by": "Cl as an interstitial, or on a site beside an interstitial Rh atom", "activation_energy_eV": {"r²SCAN": 1.42, "PBEsol": 1.33, "RPBE": 1.33}}, "along [11-1]": {"carried_in_r²SCAN_by": "Cl in place of Rh, with one Rh vacancy", "activation_energy_eV": {"r²SCAN": 2.21, "PBEsol": 2.47, "RPBE": 2.01}}, "segregation_energy_eV_negative_if_bound": {"r²SCAN": -1.13, "PBEsol": -1.1, "RPBE": -1.03}, "easiest_top_over_the_lowest_state_in_the_perfect_crystal_eV": {"r²SCAN": 0.28, "PBEsol": 0.23, "RPBE": 0.3}, "easiest_direction_less_the_perfect_crystal_eV": {"r²SCAN": -1.32, "PBEsol": -1.85, "RPBE": -1.27}, "agreement": "The methods agree on the sign. In r²SCAN, PBEsol and RPBE the activation energy is lower along the boundary. They span 0.58 eV, or 31% of the largest.", "with_the_segregation_energy_counted": {"about": "That difference plus the segregation energy is the change in the activation energy of the flux of Cl, while it's dilute and in equilibrium with the perfect crystal. A strongly bound one soon fills its sites, and then gains less.", "easiest_direction_less_the_perfect_crystal_eV": {"r²SCAN": -2.45, "PBEsol": -2.94, "RPBE": -2.3}, "agreement": "The methods agree on the sign. In r²SCAN, PBEsol and RPBE that flux has a lower activation energy along the boundary. They span 0.64 eV, or 22% of the largest."}, "log10_rates": {"about": "The common logarithm of (kT/h) exp(−E/kT), per second, with that activation energy as E. The prefactor is assumed, and entropies and correlation are left out, so it may be off by a few powers of ten.", "at_100_C": {"easiest direction": {"r²SCAN": -6.3, "PBEsol": -5.1, "RPBE": -5.1, "spread": 1.2}, "perfect crystal": {"r²SCAN": -24.0, "PBEsol": -30.1, "RPBE": -22.2, "spread": 7.9}}, "at_400_C": {"easiest direction": {"r²SCAN": 2.5, "PBEsol": 3.2, "RPBE": 3.2, "spread": 0.7}, "perfect crystal": {"r²SCAN": -7.3, "PBEsol": -10.7, "RPBE": -6.3, "spread": 4.4}}}}, "structures": {"of": "Cl as an interstitial, or on a site beside an interstitial Rh atom, at the boundary, relaxed in r²SCAN", "cell_A": [[5.3749, 6.5829, 0.0], [-5.3749, 6.5829, 0.0], [0.0, 0.0, 25.2378]], "boundary_at_z_A": 12.62, "symbols": "Rh Rh Rh Rh Rh Rh Rh Rh Rh Rh Rh Rh Rh Rh Rh Rh Rh Rh Rh Rh Rh Rh Rh Rh Rh Rh Rh Rh Rh Rh Rh Rh Rh Rh Rh Rh Rh Rh Rh Rh Rh Rh Rh Rh Rh Rh Rh Rh Rh Rh Rh Rh Rh Rh Rh Rh Rh Rh Rh Rh Rh Rh Rh Rh Rh Rh Rh Rh Rh Rh Rh Rh Rh Rh Rh Rh Rh Rh Rh Rh Rh Rh Rh Rh Rh Rh Rh Rh Rh Rh Rh Rh Rh Rh Rh Rh Rh Rh Rh Rh Rh Rh Rh Rh Rh Rh Rh Rh Rh Rh Rh Rh Rh Rh Rh Rh Rh Rh Rh Rh Rh Rh Rh Rh Rh Rh Rh Rh Cl", "lowest_form_A": [[-2.02, 8.16, 0.53], [-0.67, 12.62, 1.35], [-2.02, 10.4, 1.97], [-2.02, 7.1, 23.27], [-0.67, 9.33, 23.89], [-2.02, 11.45, 24.7], [0.67, 1.58, 0.53], [2.02, 6.04, 1.35], [0.67, 3.81, 1.97], [0.67, 0.52, 23.27], [2.02, 2.74, 23.89], [0.67, 4.87, 24.7], [0.67, 8.16, 0.53], [2.02, 12.62, 1.35], [0.67, 10.4, 1.97], [0.67, 7.1, 23.27], [2.02, 9.33, 23.89], [0.67, 11.45, 24.7], [3.36, 8.16, 0.53], [4.7, 12.62, 1.35], [3.36, 10.4, 1.97], [3.36, 7.1, 23.27], [4.7, 9.33, 23.89], [3.36, 11.45, 24.7], [-0.67, 8.22, 2.8], [-2.02, 12.59, 3.62], [-0.67, 10.4, 4.32], [-2.02, 8.21, 5.12], [-0.67, 12.59, 5.9], [-2.01, 10.39, 6.64], [-0.66, 8.2, 7.42], [-2.01, 12.59, 8.22], [-0.66, 10.39, 8.94], [-2.02, 8.18, 9.73], [-0.65, 12.62, 10.58], [-0.67, 8.21, 12.07], [-0.65, 11.7, 13.15], [-2.0, 7.21, 14.08], [-0.67, 9.45, 14.62], [-2.01, 11.62, 15.46], [-0.67, 7.21, 16.35], [-1.99, 9.4, 17.06], [-0.67, 11.58, 17.8], [-2.01, 7.17, 18.64], [-0.66, 9.37, 19.34], [-2.02, 11.55, 20.12], [-0.67, 7.15, 20.94], [-2.01, 9.34, 21.61], [-0.67, 11.53, 22.44], [2.02, 1.64, 2.8], [0.68, 6.0, 3.62], [2.02, 3.82, 4.32], [0.67, 1.63, 5.12], [2.01, 6.01, 5.91], [0.66, 3.81, 6.64], [2.02, 1.62, 7.43], [0.66, 6.01, 8.22], [2.01, 3.82, 8.93], [0.67, 1.6, 9.73], [2.01, 6.04, 10.48], [0.56, 3.86, 11.19], [2.01, 1.1, 12.0], [2.01, 5.46, 12.98], [0.66, 0.63, 14.08], [2.02, 2.78, 14.9], [0.67, 5.03, 15.46], [2.01, 0.6, 16.37], [0.64, 2.82, 17.06], [2.01, 4.99, 17.8], [0.67, 0.59, 18.64], [2.01, 2.79, 19.33], [0.67, 4.97, 20.12], [2.02, 0.57, 20.94], [0.67, 2.75, 21.61], [2.02, 4.95, 22.44], [2.02, 8.22, 2.8], [0.67, 12.59, 3.62], [2.02, 10.4, 4.3], [0.67, 8.2, 5.12], [2.01, 12.6, 5.9], [0.68, 10.39, 6.62], [2.01, 8.18, 7.42], [0.67, 12.57, 8.19], [2.02, 10.34, 8.92], [0.66, 8.2, 9.77], [2.01, 12.46, 10.4], [0.69, 10.38, 11.29], [2.01, 8.22, 12.08], [2.01, 11.69, 13.14], [0.63, 7.26, 14.08], [2.02, 9.46, 14.6], [0.67, 11.58, 15.48], [2.01, 7.21, 16.33], [0.68, 9.4, 16.99], [2.02, 11.57, 17.81], [0.68, 7.17, 18.63], [2.01, 9.36, 19.32], [0.67, 11.55, 20.11], [2.02, 7.15, 20.93], [0.68, 9.33, 21.62], [2.02, 11.53, 22.44], [4.7, 8.22, 2.8], [3.36, 12.59, 3.62], [4.7, 10.4, 4.32], [3.36, 8.2, 5.12], [4.7, 12.6, 5.9], [3.35, 10.39, 6.62], [4.69, 8.2, 7.42], [3.36, 12.57, 8.19], [4.69, 10.39, 8.94], [3.37, 8.19, 9.77], [4.67, 12.62, 10.58], [3.33, 10.38, 11.29], [4.7, 8.21, 12.07], [4.67, 11.7, 13.15], [3.39, 7.26, 14.08], [4.7, 9.45, 14.62], [3.36, 11.58, 15.48], [4.7, 7.21, 16.35], [3.35, 9.4, 16.99], [4.7, 11.58, 17.8], [3.35, 7.17, 18.63], [4.69, 9.37, 19.33], [3.36, 11.55, 20.11], [4.7, 7.15, 20.94], [3.35, 9.33, 21.62], [4.7, 11.53, 22.44], [-1.9, 10.44, 11.19], [-3.36, 9.78, 12.76]], "top_of_the_easiest_route_A": [[-2.02, 8.16, 0.53], [-0.67, 12.62, 1.35], [-2.02, 10.4, 1.97], [-2.02, 7.1, 23.27], [-0.67, 9.33, 23.89], [-2.02, 11.45, 24.7], [0.67, 1.58, 0.53], [2.02, 6.04, 1.35], [0.67, 3.81, 1.97], [0.67, 0.52, 23.27], [2.02, 2.74, 23.89], [0.67, 4.87, 24.7], [0.67, 8.16, 0.53], [2.02, 12.62, 1.35], [0.67, 10.4, 1.97], [0.67, 7.1, 23.27], [2.02, 9.33, 23.89], [0.67, 11.45, 24.7], [3.36, 8.16, 0.53], [4.7, 12.62, 1.35], [3.36, 10.4, 1.97], [3.36, 7.1, 23.27], [4.7, 9.33, 23.89], [3.36, 11.45, 24.7], [-0.67, 8.22, 2.8], [-2.01, 12.59, 3.62], [-0.66, 10.41, 4.31], [-2.01, 8.22, 5.12], [-0.66, 12.6, 5.91], [-2.0, 10.4, 6.63], [-0.65, 8.21, 7.42], [-1.99, 12.6, 8.22], [-0.63, 10.4, 8.9], [-1.99, 8.18, 9.7], [-0.62, 12.65, 10.57], [-0.63, 8.19, 12.03], [-0.62, 11.74, 13.11], [-2.02, 7.15, 14.03], [-0.7, 9.44, 14.61], [-2.02, 11.63, 15.48], [-0.69, 7.2, 16.31], [-2.01, 9.38, 17.09], [-0.68, 11.56, 17.8], [-2.02, 7.16, 18.63], [-0.67, 9.36, 19.33], [-2.02, 11.54, 20.12], [-0.68, 7.14, 20.93], [-2.02, 9.33, 21.62], [-0.68, 11.53, 22.44], [2.02, 1.64, 2.8], [0.68, 6.01, 3.62], [2.02, 3.82, 4.32], [0.68, 1.63, 5.12], [2.03, 6.02, 5.92], [0.68, 3.82, 6.63], [2.03, 1.62, 7.42], [0.68, 6.02, 8.22], [2.02, 3.83, 8.91], [0.68, 1.62, 9.72], [2.02, 6.06, 10.51], [0.66, 3.82, 11.22], [1.99, 1.42, 11.95], [1.98, 5.35, 13.0], [0.66, 0.62, 14.03], [1.94, 2.73, 15.0], [0.64, 5.01, 15.47], [2.0, 0.56, 16.36], [0.6, 2.8, 17.1], [2.0, 4.98, 17.8], [0.66, 0.57, 18.63], [2.0, 2.78, 19.34], [0.66, 4.96, 20.11], [2.01, 0.56, 20.94], [0.66, 2.75, 21.62], [2.01, 4.94, 22.44], [2.02, 8.22, 2.8], [0.68, 12.6, 3.62], [2.03, 10.4, 4.3], [0.68, 8.21, 5.12], [2.03, 12.6, 5.91], [0.7, 10.4, 6.61], [2.03, 8.2, 7.42], [0.69, 12.59, 8.22], [2.04, 10.38, 8.93], [0.68, 8.21, 9.76], [2.04, 12.54, 10.52], [0.7, 10.39, 11.26], [2.02, 8.24, 12.07], [2.02, 11.65, 13.13], [0.64, 7.22, 14.04], [1.99, 9.43, 14.6], [0.66, 11.58, 15.46], [2.0, 7.2, 16.31], [0.65, 9.39, 16.97], [2.0, 11.55, 17.81], [0.66, 7.16, 18.61], [2.0, 9.35, 19.32], [0.66, 11.54, 20.11], [2.01, 7.14, 20.92], [0.67, 9.33, 21.62], [2.01, 11.53, 22.44], [4.71, 8.22, 2.8], [3.37, 12.6, 3.62], [4.71, 10.4, 4.31], [3.37, 8.21, 5.11], [4.71, 12.6, 5.91], [3.37, 10.4, 6.63], [4.71, 8.2, 7.42], [3.38, 12.58, 8.22], [4.71, 10.4, 8.94], [3.38, 8.21, 9.77], [4.72, 12.6, 10.59], [3.37, 10.39, 11.28], [4.71, 8.25, 12.07], [4.7, 11.65, 13.15], [3.38, 7.25, 14.05], [4.69, 9.43, 14.61], [3.35, 11.55, 15.46], [4.69, 7.2, 16.32], [3.33, 9.38, 17.0], [4.68, 11.56, 17.8], [3.34, 7.16, 18.61], [4.66, 9.36, 19.35], [3.35, 11.54, 20.11], [4.69, 7.14, 20.93], [3.34, 9.33, 21.62], [4.7, 11.53, 22.44], [-1.93, 10.49, 11.09], [-2.7, 9.81, 13.04]]}, "notes_on_the_results": {"doubts": ["For Cl as an interstitial, or on a site beside an interstitial Rh atom, at the boundary: its highest hop along [11-1] moves 5 atoms at once, by 10.2 Å in all, in a cell only 8.5 Å wide, so its barrier may depend on that width."]}, "run_times": ["search for forms and paths on the learned potential PET-MAD, 32 runs (107 to 129 atoms): 1 to 2,086 s each on 8 vCPUs (AMD EPYC, AMD EPYC 9755, Intel Xeon).", "search for forms and paths on the learned potential PET-MAD, 4 runs (127 to 129 atoms): 42 to 2,474 s each on 16 vCPUs (AMD EPYC, AMD EPYC 9755, Intel Xeon).", "r²SCAN relaxations of forms, paths and saddles in the DFT code, 51 runs (107 to 129 atoms): 227 to 7,515 s each on 8 vCPUs (AMD EPYC, AMD EPYC 9755, Intel Xeon, Intel Xeon 6975P-C).", "r²SCAN single point, with a search for lower electronic states, in the DFT code, 22 runs (107 to 129 atoms): 35 to 67 s each on one H100.", "PBEsol stresses of the perfect crystal, for its lattice, in the DFT code (1 atoms): 6 s on 16 vCPUs (AMD EPYC).", "PBEsol single point, with a search for lower electronic states, in the DFT code, 11 runs (108 to 129 atoms): 20 to 34 s each on one H100.", "RPBE stresses of the perfect crystal, for its lattice, in the DFT code (1 atoms): 5 s on 16 vCPUs (AMD EPYC).", "RPBE single point, with a search for lower electronic states, in the DFT code, 11 runs (108 to 129 atoms): 20 to 33 s each on one H100.", "r²SCAN relaxations of forms, paths and saddles in the DFT code, 8 runs (127 to 129 atoms): 14 to 33 s each on one H100.", "force constants on the learned potential PET-MAD, from which DFT's optimiser starts, 6 runs (127 to 129 atoms): 60 to 95 s each on 8 vCPUs (AMD EPYC 9755).", "r²SCAN single point, with a search for lower electronic states, in the DFT code, 2 runs (108 to 128 atoms): 39 to 41 s each on one H200.", "PBEsol single point, with a search for lower electronic states, in the DFT code, 2 runs (107 atoms): 249 to 360 s each on 8 vCPUs (AMD EPYC, Intel Xeon).", "RPBE single point, with a search for lower electronic states, in the DFT code, 2 runs (107 atoms): 237 to 432 s each on 8 vCPUs (AMD EPYC, Intel Xeon).", "r²SCAN single point, with a search for lower electronic states, in the DFT code, 3 runs (109 atoms): 240 to 872 s each on 16 vCPUs (AMD EPYC, Intel Xeon).", "PBEsol single point, with a search for lower electronic states, in the DFT code, 2 runs (109 atoms): 217 to 264 s each on 16 vCPUs (AMD EPYC, Intel Xeon).", "RPBE single point, with a search for lower electronic states, in the DFT code, 2 runs (109 atoms): 337 to 390 s each on 16 vCPUs (Intel Xeon).", "PBEsol single point, with a search for lower electronic states, in the DFT code (108 atoms): 25 s on one H200.", "RPBE single point, with a search for lower electronic states, in the DFT code (108 atoms): 25 s on one H200."]}